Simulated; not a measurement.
{"material": "C2/c Y₂SiO₅(10-1) on Pbam Pb₃O₄(110)", "family": "junctions of semiconductors and insulators", "design": {"substrate": "Pb3O4", "film": "Y2SiO5", "fit": 1}, "method": "One abrupt interface between two stoichiometric slabs in vacuum, at 0 K, with the film strained to the substrate. Indices are on the axes of each space group's standard setting. Each crystal was relaxed beforehand in r²SCAN+rVV10 in VASP. The learned potential PET-MAD ranked its faces and endings, and with D3 chose the arrangement, and but for magnetic metals and some other magnets set the film's thinning and inner displacements and each slab's far face, which DFT holds as they are. r²SCAN+rVV10 in our DFT code (PAW, 480 eV, dipole correction) relaxed up to 6 Å on each side of the interface, and the same atoms of each slab alone, for up to three pairs of endings. The values are those of the pair with the highest work of separation less the cost of its two cuts, which is the potential's less what the bare slabs gain in DFT. Band edges are those of the unstrained bulk crystals in HSE06, plus any spin–orbit shift from r²SCAN in VASP, lined up by the atoms' potentials in each slab's middle, and followed to the interface along any field there.", "check_against_measurements": {"summary": "The valence offsets were compared with published measurements on 103 pairs, whatever face was measured, and the conduction offsets on 40, many of them derived from measured gaps. They were 0.91 and 0.93 eV off (root mean square). Half of the valence offsets were within 0.38 eV, but 19 missed by over 1 eV, and the worst by 3.9 eV. Sorted afterwards, those with a face that is said to be made neutral by a partly filled plane, or with a warning of a field, did no better than predicting no change, and those with a gap of over 6 eV were about 1.2 eV off. The work and the dipole are unchecked. About a fifth of the library was added after this comparison: most of its magnets, ordered alloys and semimetals, every crystal of over 24 atoms, and those with Pr, Nd or a noble gas.", "properties": {"valence offset": {"bar": "missed, with a mean error in a change of 0.92 eV, against a bar of 0.35 and 1.76 for predicting no change", "least_change_taken_as_resolved": "0.95 eV"}, "conduction offset": {"bar": "missed, with a mean error in a change of 0.70 eV, against a bar of 0.35 and 1.42 for predicting no change", "least_change_taken_as_resolved": "0.95 eV"}}}, "known_limit": "Our DFT code often warns that a k-mesh, which is shifted off Γ, lacks the crystal's symmetry. For 107 bulk crystals with that warning, the HSE06 gaps were within 0.1 eV of VASP's. Its effect on the slabs is untested.", "warnings": ["Only those faces of Y₂SiO₅ that have small cells were tried, so it may have one of lower energy.", "Nothing tests how far the two crystals would react in time, or whether this interface could be grown. Other faces, endings or oxygen contents can give very different values."], "substrate": {"formula": "Pb3O4", "space_group": "Pbam", "lattice_lengths_A": [6.808, 9.883, 3.439], "face": "(110)", "cells_in_the_ending": 1, "outer_planes_before_relaxing": "Pb₂O, O at 0.5 Å, O₂ at 1.6 Å, Pb₂O at 2.0 Å", "on_the_relaxed_bare_face": "each element's outermost atom lies at a depth of 0.0 Å for O and 0.1 Å for Pb", "hse06_gap_eV": 1.74, "r2scan_rvv10_gap_without_spin_orbit_coupling_eV": 1.23, "spin_orbit_coupling_included": true, "bare_ionisation_energy_eV": 5.58, "bare_electron_affinity_eV": 3.83}, "film": {"formula": "Y2SiO5", "space_group": "C2/c", "lattice_lengths_A": [14.412, 6.704, 10.377], "face": "(10-1)", "cells_in_the_ending": 1, "outer_planes_before_relaxing": "O₄, Y₂ at 0.4 Å, Si₂O₂ at 1.0 Å, Y₂O₂ at 1.7 Å", "on_the_relaxed_bare_face": "each element's outermost atom lies at a depth of 0.0 Å for O, 0.7 Å for Y and 0.9 Å for Si", "note": "The lattice lengths are the unstrained crystal's, and the bare levels the strained film's.", "hse06_gap_eV": 6.56, "r2scan_rvv10_gap_without_spin_orbit_coupling_eV": 5.42, "spin_orbit_coupling_included": true, "bare_ionisation_energy_eV": 8.36, "bare_electron_affinity_eV": 1.8}, "fit": "1 cell of Y₂SiO₅(10-1) on 2 of Pb₃O₄(110), with [010] along [001], in 82.5 Å² and 240 atoms; the film is strained by +2.6% and −3.9% in the plane and +0.9% along its normal", "values": {"valence_offset_eV": -1.59, "conduction_offset_eV": 3.23, "work_of_separation_J_per_m2": 0.66, "shortest_distance_across_A": 2.3, "interface_dipole_eV": 1.19, "alignment": "straddling (type I), with the lower conduction edge in Pb₃O₄ and the higher valence edge in Pb₃O₄"}, "standard_errors": {"work_of_separation_J_per_m2": 0.08, "valence_offset_eV": 0.08, "conduction_offset_eV": 0.08, "interface_dipole_eV": 0.68, "shortest_distance_across_A": 0.02}, "definitions": {"valence_offset_eV": "The film's valence edge less the substrate's.", "conduction_offset_eV": "The film's conduction edge less the substrate's.", "work_of_separation_J_per_m2": "The energy to part the interface into two relaxed slabs, with the film still strained.", "shortest_distance_across_A": "The shortest distance between an atom of the substrate and one of the film.", "interface_dipole_eV": "How far joining raises the film's levels against the substrate's, from where a common vacuum level puts them.", "standard_errors": "Rough allowances for tied endings, a field in a slab, charge in r²SCAN's bands or a semimetal's gap on the k-mesh. They aren't statistical, and leave out the method's own error."}, "search": ["the learned potential PET-MAD, with D3's dispersion, relaxed 32 placings of 2 pairs of endings, and has a work of separation of 0.72 J/m² for this one", "Pb₃O₄ ends, before relaxing and in one cell of its face, in Pb₂O, O at 0.5 Å, O₂ at 1.6 Å, Pb₂O at 2.0 Å", "Y₂SiO₅ ends, before relaxing and in one cell of its face, in O₄, Y₂ at 0.4 Å, Si₂O₂ at 1.0 Å, Y₂O₂ at 1.7 Å"], "other_endings": ["in the same DFT with Y₂SiO₅ ending in O₂, Y₂O₂ at 0.4 Å, Si₂O₂ at 1.2 Å, Y₂O₂ at 1.8 Å, which ranks 0.01 J/m² behind: valence offset −1.75 eV, conduction offset +3.06 eV, dipole −0.16 eV and work of separation 0.83 J/m², with a bare ionisation energy of 7.17 eV for Y₂SiO₅ and Y–O nearest across (its joined cell's furthest atom, of Pb, moved 0.61 Å)", "another pair of endings ties with the first, in this ranking or in the potential's alone, so its values could have come first"], "bonding": "shortest distance across 2.30 Å (Y–O, the film's atom first); contacts within 1.17 times their covalent radii and 0.7 Å of both atoms' shortest: Y–O 2.4 per nm² at 2.30–2.32 Å", "structure": {"cell_A": [[6.878, 0.0, 0.0], [0.0, 12.001, 0.0], [0.0, 0.0, 56.0]], "symbols": "O Pb Pb O O O Pb Pb O O O Pb Pb O O Pb Pb O O O Pb Pb O O O Pb Pb O O Pb Pb O O O Pb Pb O O O Pb Pb O O Pb Pb O O O Pb Pb O O O Pb Pb O O Pb Pb O O O Pb Pb O O O Pb Pb O O Pb Pb O O O Pb Pb O O O Pb Pb O O Pb Pb O O O Pb Pb O O O Pb Pb O O Pb Pb O O O Pb Pb O O O Pb Pb O O O O O Y Y O O Si Si Y Y O O O O O O O O Y Y Si Si O O Y Y O O O O O O O O Y Y O O Si Si Y Y O O O O O O O O Y Y Si Si O O Y Y O O O O O O O O Y Y O O Si Si Y Y O O O O O O O O Y Y Si Si O O Y Y O O O O O O O O Y Y O O Si Si Y Y O O O O O O O O Y Y Si Si O O Y Y O O O O", "substrate_atoms": 112, "positions_from_the_learned_potential_A": [[6.88, 10.56, 6.8], [1.72, 3.04, 6.94], [1.72, 9.08, 7.02], [1.72, 5.42, 7.29], [1.72, 1.0, 8.26], [0.0, 3.39, 8.39], [6.88, 11.63, 8.62], [0.0, 5.6, 8.63], [6.88, 7.76, 8.9], [1.72, 10.24, 9.05], [1.72, 5.71, 10.08], [1.72, 2.17, 10.41], [1.72, 8.1, 10.46], [0.0, 0.59, 10.56], [0.0, 6.72, 12.36], [1.72, 11.21, 12.48], [1.72, 5.15, 12.56], [1.72, 1.62, 12.86], [1.72, 9.09, 13.87], [0.0, 11.58, 14.02], [0.0, 7.72, 14.28], [0.0, 1.72, 14.28], [0.0, 3.87, 14.53], [1.72, 6.36, 14.68], [1.72, 1.83, 15.69], [1.72, 10.3, 15.99], [1.72, 4.24, 16.07], [0.0, 8.73, 16.19], [0.0, 2.86, 17.97], [1.72, 7.34, 18.08], [1.72, 1.28, 18.17], [1.72, 9.76, 18.46], [1.72, 5.22, 19.48], [0.0, 7.71, 19.63], [0.0, 3.86, 19.88], [0.0, 9.86, 19.88], [0.0, 0.01, 20.13], [1.72, 2.5, 20.29], [1.72, 9.97, 21.3], [1.72, 6.44, 21.59], [1.72, 0.38, 21.68], [0.0, 4.86, 21.8], [0.03, 10.97, 23.56], [1.67, 3.46, 23.76], [1.73, 9.39, 23.67], [1.66, 5.88, 24.16], [1.71, 1.28, 25.03], [6.81, 3.84, 25.27], [0.02, 11.96, 25.49], [6.83, 6.01, 25.54], [6.87, 8.2, 25.9], [1.74, 10.61, 25.9], [1.62, 6.03, 27.05], [1.84, 2.5, 27.23], [1.74, 8.8, 27.2], [0.04, 0.94, 27.48], [3.44, 10.56, 6.8], [5.16, 3.04, 6.94], [5.16, 9.08, 7.02], [5.16, 5.42, 7.29], [5.16, 1.0, 8.26], [3.44, 3.39, 8.39], [3.44, 11.63, 8.62], [3.44, 5.6, 8.63], [3.44, 7.76, 8.9], [5.16, 10.24, 9.05], [5.16, 5.71, 10.08], [5.16, 2.17, 10.41], [5.16, 8.1, 10.46], [3.44, 0.59, 10.56], [3.44, 6.72, 12.36], [5.16, 11.21, 12.48], [5.16, 5.15, 12.56], [5.16, 1.62, 12.86], [5.16, 9.09, 13.87], [3.44, 11.58, 14.02], [3.44, 7.72, 14.28], [3.44, 1.72, 14.28], [3.44, 3.87, 14.53], [5.16, 6.36, 14.68], [5.16, 1.83, 15.69], [5.16, 10.3, 15.99], [5.16, 4.24, 16.07], [3.44, 8.73, 16.19], [3.44, 2.86, 17.97], [5.16, 7.34, 18.08], [5.16, 1.28, 18.17], [5.16, 9.76, 18.46], [5.16, 5.22, 19.48], [3.44, 7.71, 19.63], [3.44, 3.86, 19.88], [3.44, 9.86, 19.88], [3.44, 0.01, 20.13], [5.16, 2.5, 20.29], [5.16, 9.97, 21.3], [5.16, 6.44, 21.59], [5.16, 0.38, 21.68], [3.44, 4.86, 21.8], [3.45, 10.95, 23.58], [5.14, 3.55, 23.64], [5.2, 9.39, 23.76], [5.15, 5.9, 24.08], [5.27, 1.38, 25.07], [3.45, 3.85, 25.26], [3.49, 11.98, 25.45], [3.4, 5.99, 25.55], [3.33, 8.12, 25.61], [5.2, 10.62, 25.85], [5.12, 6.15, 26.9], [5.23, 2.55, 27.05], [5.08, 8.51, 27.3], [3.55, 1.01, 27.25], [3.76, 1.26, 49.08], [4.0, 7.26, 49.08], [2.52, 3.72, 49.2], [5.24, 9.72, 49.2], [3.91, 11.23, 48.45], [3.86, 5.23, 48.45], [5.96, 4.78, 48.23], [1.8, 10.79, 48.23], [2.89, 2.41, 48.34], [4.86, 8.41, 48.34], [1.46, 8.77, 47.58], [6.3, 2.77, 47.57], [3.98, 3.01, 47.21], [3.78, 9.01, 47.21], [6.21, 7.87, 47.54], [1.55, 1.87, 47.54], [1.77, 6.59, 46.86], [5.98, 0.59, 46.86], [3.58, 11.69, 46.21], [4.17, 5.69, 46.22], [6.47, 5.91, 46.41], [1.28, 11.91, 46.41], [5.0, 0.24, 45.6], [2.75, 6.24, 45.6], [1.42, 9.74, 45.66], [6.34, 3.74, 45.66], [3.92, 3.53, 45.04], [3.84, 9.53, 45.04], [5.62, 10.95, 44.85], [2.13, 4.95, 44.84], [4.72, 1.45, 44.61], [3.04, 7.45, 44.61], [6.58, 6.12, 44.08], [1.18, 0.11, 44.09], [5.59, 8.56, 43.84], [2.16, 2.56, 43.84], [0.4, 4.0, 43.63], [0.48, 9.99, 43.64], [2.81, 9.73, 43.13], [4.95, 3.73, 43.13], [6.21, 7.29, 43.04], [1.55, 1.29, 43.05], [4.77, 1.61, 42.4], [2.99, 7.61, 42.4], [0.68, 7.87, 42.3], [0.2, 1.87, 42.3], [2.64, 0.87, 41.92], [5.12, 6.87, 41.92], [5.12, 11.53, 41.69], [2.64, 5.53, 41.69], [0.2, 4.53, 41.3], [0.68, 10.53, 41.3], [2.99, 10.79, 41.2], [4.77, 4.79, 41.2], [1.55, 5.1, 40.56], [6.21, 11.1, 40.56], [4.95, 2.67, 40.47], [2.81, 8.67, 40.47], [0.48, 8.4, 39.97], [0.4, 2.4, 39.97], [2.16, 3.84, 39.76], [5.59, 9.84, 39.76], [1.16, 6.28, 39.54], [6.6, 0.28, 39.54], [3.16, 11.04, 38.95], [4.59, 5.04, 38.95], [2.16, 1.48, 38.73], [5.6, 7.48, 38.73], [3.84, 8.92, 38.52], [3.92, 2.92, 38.52], [6.25, 2.65, 38.01], [1.51, 8.65, 38.01], [2.77, 0.22, 37.93], [4.99, 6.22, 37.93], [1.33, 6.53, 37.28], [6.43, 0.53, 37.28], [4.12, 0.79, 37.19], [3.64, 6.79, 37.19], [6.08, 5.79, 36.81], [1.68, 11.79, 36.8], [1.68, 4.45, 36.58], [6.08, 10.45, 36.57], [3.64, 9.46, 36.19], [4.12, 3.45, 36.18], [6.43, 3.71, 36.09], [1.33, 9.71, 36.09], [4.99, 10.03, 35.44], [2.77, 4.03, 35.44], [1.51, 7.59, 35.36], [6.25, 1.59, 35.36], [3.92, 1.33, 34.85], [3.84, 7.33, 34.85], [5.59, 8.75, 34.65], [2.16, 2.75, 34.67], [4.63, 11.21, 34.42], [3.14, 5.22, 34.44], [6.56, 3.95, 33.85], [1.19, 9.94, 33.88], [5.53, 6.4, 33.53], [2.14, 0.4, 33.67], [0.4, 1.82, 33.42], [0.48, 7.79, 33.4], [2.87, 7.57, 32.9], [4.89, 1.49, 32.9], [6.18, 5.1, 32.77], [1.63, 11.1, 32.85], [4.92, 11.32, 32.13], [2.97, 5.43, 32.15], [0.68, 5.7, 32.11], [0.3, 11.65, 32.04], [2.8, 10.65, 31.82], [5.06, 4.56, 31.72], [5.16, 9.33, 30.97], [2.53, 3.38, 31.42], [0.07, 2.33, 31.23], [0.8, 8.62, 31.33], [3.03, 8.56, 31.04], [4.62, 2.46, 31.04], [1.35, 2.89, 30.41], [6.55, 8.93, 30.2], [5.08, 0.49, 30.28], [2.81, 6.56, 30.22], [1.03, 6.05, 29.19], [0.23, 0.21, 29.66], [1.99, 1.64, 29.6], [6.38, 7.59, 29.29], [0.78, 3.97, 29.37], [0.21, 10.11, 29.23]], "relaxed_positions_A": [[6.88, 10.56, 6.8], [1.72, 3.04, 6.94], [1.72, 9.08, 7.02], [1.72, 5.42, 7.29], [1.72, 1.0, 8.26], [0.0, 3.39, 8.39], [6.88, 11.63, 8.62], [0.0, 5.6, 8.63], [6.88, 7.76, 8.9], [1.72, 10.24, 9.05], [1.72, 5.71, 10.08], [1.72, 2.17, 10.41], [1.72, 8.1, 10.46], [0.0, 0.59, 10.56], [0.0, 6.72, 12.36], [1.72, 11.21, 12.48], [1.72, 5.15, 12.56], [1.72, 1.62, 12.86], [1.72, 9.09, 13.87], [0.0, 11.58, 14.02], [0.0, 7.72, 14.28], [0.0, 1.72, 14.28], [0.0, 3.87, 14.53], [1.72, 6.36, 14.68], [1.72, 1.83, 15.69], [1.72, 10.3, 15.99], [1.72, 4.24, 16.07], [0.0, 8.73, 16.19], [0.0, 2.86, 17.97], [1.72, 7.34, 18.08], [1.72, 1.28, 18.17], [1.72, 9.76, 18.46], [1.72, 5.22, 19.48], [0.0, 7.71, 19.63], [0.0, 3.86, 19.88], [0.0, 9.86, 19.88], [0.0, 0.01, 20.13], [1.72, 2.5, 20.29], [1.72, 9.97, 21.3], [1.72, 6.44, 21.59], [1.72, 0.38, 21.68], [0.0, 4.86, 21.8], [-0.0, 10.98, 23.54], [1.63, 3.48, 23.76], [1.7, 9.39, 23.71], [1.61, 5.88, 24.18], [1.68, 1.28, 24.99], [6.77, 3.84, 25.29], [-0.0, 11.96, 25.46], [6.78, 6.0, 25.59], [6.8, 8.19, 25.9], [1.7, 10.6, 25.87], [1.56, 6.07, 27.08], [1.8, 2.51, 27.19], [1.69, 8.77, 27.2], [0.02, 0.95, 27.43], [3.44, 10.56, 6.8], [5.16, 3.04, 6.94], [5.16, 9.08, 7.02], [5.16, 5.42, 7.29], [5.16, 1.0, 8.26], [3.44, 3.39, 8.39], [3.44, 11.63, 8.62], [3.44, 5.6, 8.63], [3.44, 7.76, 8.9], [5.16, 10.24, 9.05], [5.16, 5.71, 10.08], [5.16, 2.17, 10.41], [5.16, 8.1, 10.46], [3.44, 0.59, 10.56], [3.44, 6.72, 12.36], [5.16, 11.21, 12.48], [5.16, 5.15, 12.56], [5.16, 1.62, 12.86], [5.16, 9.09, 13.87], [3.44, 11.58, 14.02], [3.44, 7.72, 14.28], [3.44, 1.72, 14.28], [3.44, 3.87, 14.53], [5.16, 6.36, 14.68], [5.16, 1.83, 15.69], [5.16, 10.3, 15.99], [5.16, 4.24, 16.07], [3.44, 8.73, 16.19], [3.44, 2.86, 17.97], [5.16, 7.34, 18.08], [5.16, 1.28, 18.17], [5.16, 9.76, 18.46], [5.16, 5.22, 19.48], [3.44, 7.71, 19.63], [3.44, 3.86, 19.88], [3.44, 9.86, 19.88], [3.44, 0.01, 20.13], [5.16, 2.5, 20.29], [5.16, 9.97, 21.3], [5.16, 6.44, 21.59], [5.16, 0.38, 21.68], [3.44, 4.86, 21.8], [3.42, 10.95, 23.56], [5.09, 3.57, 23.65], [5.17, 9.38, 23.79], [5.11, 5.9, 24.09], [5.23, 1.39, 25.06], [3.4, 3.85, 25.25], [3.45, 11.97, 25.43], [3.34, 5.99, 25.56], [3.28, 8.12, 25.59], [5.17, 10.62, 25.82], [5.05, 6.15, 26.92], [5.19, 2.52, 27.04], [5.03, 8.5, 27.31], [3.51, 0.98, 27.23], [3.79, 1.26, 49.02], [4.04, 7.26, 49.02], [2.56, 3.71, 49.14], [5.28, 9.72, 49.13], [3.95, 11.23, 48.38], [3.9, 5.22, 48.38], [6.0, 4.78, 48.17], [1.83, 10.79, 48.17], [2.93, 2.41, 48.28], [4.9, 8.41, 48.27], [1.5, 8.76, 47.51], [6.34, 2.76, 47.51], [4.02, 3.0, 47.14], [3.82, 9.01, 47.14], [6.25, 7.87, 47.48], [1.59, 1.87, 47.48], [1.81, 6.59, 46.79], [6.02, 0.59, 46.8], [3.62, 11.69, 46.15], [4.21, 5.69, 46.15], [6.51, 5.91, 46.35], [1.32, 11.91, 46.35], [5.04, 0.23, 45.54], [2.79, 6.23, 45.54], [1.45, 9.73, 45.59], [6.38, 3.74, 45.59], [3.96, 3.53, 44.97], [3.88, 9.53, 44.97], [5.66, 10.95, 44.78], [2.17, 4.95, 44.78], [4.76, 1.45, 44.55], [3.08, 7.45, 44.55], [6.62, 6.11, 44.02], [1.22, 0.11, 44.02], [5.63, 8.56, 43.78], [2.2, 2.56, 43.78], [0.44, 3.99, 43.57], [0.52, 9.99, 43.57], [2.85, 9.73, 43.06], [4.99, 3.73, 43.06], [6.24, 7.29, 42.98], [1.59, 1.29, 42.98], [4.8, 1.61, 42.33], [3.03, 7.61, 42.33], [0.72, 7.87, 42.24], [0.24, 1.87, 42.24], [2.68, 0.86, 41.86], [5.16, 6.87, 41.85], [5.16, 11.53, 41.62], [2.68, 5.53, 41.62], [0.24, 4.53, 41.24], [0.72, 10.53, 41.23], [3.03, 10.79, 41.14], [4.81, 4.79, 41.14], [1.59, 5.1, 40.49], [6.24, 11.1, 40.49], [4.99, 2.66, 40.41], [2.85, 8.67, 40.41], [0.52, 8.4, 39.9], [0.44, 2.4, 39.9], [2.2, 3.84, 39.7], [5.63, 9.84, 39.7], [1.2, 6.28, 39.47], [6.64, 0.28, 39.47], [3.2, 11.04, 38.89], [4.63, 5.03, 38.89], [2.19, 1.48, 38.66], [5.64, 7.48, 38.67], [3.88, 8.92, 38.46], [3.96, 2.92, 38.46], [6.29, 2.65, 37.95], [1.55, 8.65, 37.95], [2.81, 0.21, 37.87], [5.03, 6.21, 37.87], [1.37, 6.53, 37.22], [6.47, 0.53, 37.22], [4.16, 0.79, 37.13], [3.68, 6.79, 37.13], [6.12, 5.79, 36.74], [1.72, 11.79, 36.74], [1.72, 4.45, 36.51], [6.12, 10.45, 36.51], [3.67, 9.45, 36.12], [4.16, 3.45, 36.12], [6.47, 3.71, 36.03], [1.37, 9.71, 36.03], [5.03, 10.03, 35.38], [2.81, 4.03, 35.38], [1.55, 7.59, 35.3], [6.29, 1.59, 35.3], [3.96, 1.33, 34.79], [3.87, 7.32, 34.79], [5.62, 8.76, 34.55], [2.2, 2.76, 34.58], [4.67, 11.22, 34.36], [3.18, 5.22, 34.37], [6.63, 3.95, 33.77], [1.23, 9.92, 33.8], [5.59, 6.39, 33.43], [2.18, 0.39, 33.58], [0.44, 1.82, 33.37], [0.53, 7.8, 33.34], [2.9, 7.56, 32.84], [4.94, 1.49, 32.83], [6.23, 5.09, 32.68], [1.67, 11.09, 32.77], [4.95, 11.33, 32.09], [3.03, 5.42, 32.11], [0.71, 5.69, 31.95], [0.34, 11.63, 31.97], [2.84, 10.63, 31.74], [5.1, 4.55, 31.64], [5.23, 9.32, 30.98], [2.56, 3.36, 31.37], [0.1, 2.31, 31.15], [0.87, 8.54, 31.21], [3.11, 8.54, 30.98], [4.65, 2.44, 30.98], [1.39, 2.88, 30.36], [6.58, 8.92, 30.15], [5.1, 0.47, 30.22], [2.88, 6.54, 30.18], [1.0, 6.06, 29.32], [0.25, 0.21, 29.62], [2.02, 1.63, 29.54], [6.34, 7.61, 29.22], [0.84, 3.97, 29.31], [0.21, 10.12, 29.18]], "largest_force_eV_per_A": 0.073}, "run_times": ["structure search with the learned potential PET-MAD and D3 (240 atoms): 1,149 s on 16 vCPUs (AMD EPYC).", "r²SCAN+rVV10 potentials and edges of a bulk crystal in our DFT code, 2 runs (14 to 32 atoms): 8 to 22 s each on 16 vCPUs (AMD EPYC, Intel Xeon).", "HSE06 band edges of a bulk crystal in our DFT code (14 atoms): 11 s on 16 vCPUs (Intel Xeon).", "HSE06 band edges of a bulk crystal in our DFT code (32 atoms): 7 s on 60 vCPUs (AMD EPYC).", "r²SCAN+rVV10 relaxation of a slab in our DFT code, 5 runs (112 to 240 atoms): 85 to 899 s each on 16 vCPUs (AMD EPYC, Intel Xeon).", "r²SCAN+rVV10 single point of a slab in our DFT code, 5 runs (112 to 240 atoms): 72 to 489 s each on 16 vCPUs (AMD EPYC, Intel Xeon)."]}